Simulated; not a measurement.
{"formula": "YRhPt4", "space_group": "Cmmm", "property": "plasma frequency and Fermi velocity", "method": {"name": "r²SCAN", "program": "The DFT code and BoltzTraP2 26.3.1", "known_error": "In our tests on 28 metals, its plasma frequencies missed the measured ones by 13% in the median and were mostly too high, most of all in the magnets Fe and FeSn, at 1.7 and 2.6 times the measured."}, "notes": ["BoltzTraP2 interpolated the bands from 812 irreducible k-points. The sums over the Fermi surface are at 300 K, without spin–orbit coupling. The plasma frequency is Drude's, unscreened. All electrons are taken to have one mean free path λ, which isn't calculated. Correlations that make electrons heavier are left out."], "structure": {"cell": {"a": 5.306, "b": 9.091, "c": 4.408}, "sites": [["Y", "2a", 0, 0, 0], ["Pt", "4f", 0.25, 0.25, 0.5], ["Pt", "4i", 0, 0.3367, 0], ["Rh", "2c", 0.5, 0, 0.5]], "relaxed_in": "r²SCAN", "starting_structure": "a guess, made by putting other elements into a known structure and scaling its cell"}, "values": {"plasma_frequency_eV": 4.9, "rms_fermi_velocity_1e5_m_per_s": 5.45, "resistivity_times_mean_free_path_1e-16_ohm_m2": 12.0, "lowest_plasma_frequency_eV": 4.31, "highest_plasma_frequency_eV": 5.76, "resistivity_times_mean_free_path_along_best_axis_1e-16_ohm_m2": 8.45, "resistivity_times_mean_free_path_along_worst_axis_1e-16_ohm_m2": 16.0}, "ground_state": {"method": "r²SCAN", "program": "dft", "energy_above_hull_meV_per_atom": 29, "magnetic_order": "none"}, "notes_on_the_results": {"notes": ["The plasma frequency is 5.76 eV along c, 4.50 along b and 4.31 along a, with a root mean square of 4.90. On their own k-mesh, these sums have 0.55 states per eV and atom at the Fermi level.", "The resistivity times λ is 8.45 × 10⁻¹⁶ Ω m² along c, 14.5 along b and 16.0 along a, with a harmonic mean of 12.0."]}, "run_times": {"this_property": ["r²SCAN single point with band energies (6 atoms, 420 k-points, bands at 135 k-points): 16 s on 4 vCPUs (AMD EPYC).", "r²SCAN single point with band energies, 4 runs (6 atoms, 420 k-points): from 7 s (bands at 322 k-points) to 12 s (bands at 812 k-points) on 16 vCPUs, summing to 39 s.", "BoltzTraP2, band interpolation and Boltzmann transport, 3 runs (6 atoms, 5 bands): from 8 s (135 irreducible k-points) to 9 s (812 irreducible k-points) on 4 vCPUs (AMD EPYC), summing to 26 s.", "Together these used 13 vCPU-minutes."]}}